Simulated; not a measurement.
{"property": "local vibrational modes of a defect", "host": "4H-SiC", "formula": "SiC", "defect": "an interstitial C paired with an interstitial O", "symbol": "C_i–O_i", "charge": "-2", "space_group_of_the_host": "P6_3mc", "series": ["Local modes of an interstitial C paired with another defect, in 4H-SiC", "Local modes of C_i–O_i in 4H-SiC, by charge", "Local modes of C_i–O_i(-2) across hosts"], "method": "Every value is calculated by DFT, and not measured, in the plane-wave PAW program VASP 6.6.1, and is in the meta-GGA r²SCAN unless it's under another method's name. The cell has 96 sites, on the lattice of r²SCAN in our DFT code, with one mean-value k-point, a cutoff of 500 eV and the PAW files C_GW_new, O_GW_new and Si. Its charge has a uniform background, and its forces no correction for that. Each run began with a rough one in PBEsol, from neutral atoms, whose mismatch in charge can set off a BRMIX warning there. The form and spin that it starts from were the lowest at this charge in HSE06, in a search of many sites, shapes and spins in our DFT code, on an earlier build, in which this charge is stable for some Fermi levels. That leaves out states whose carrier spreads into the host's bands. Such a search misses a lower form in about 4% of cases. r²SCAN relaxed that start, and moved each light atom (C#1 and O#2) by ±0.02 Å along three axes. The other force constants began as the perfect supercell's in r²SCAN, with guessed springs for new bonds. Those that a local mode needs were then calculated, by further moves along it, until at least 95% of it lay along calculated moves. That analysis is by our own code. To compare methods, the screened hybrid HSE06 and the GGAs PBEsol and RPBE were each set to relax the defect in that cell, and to move it there along the highest of those modes, up to three (only the highest of a degenerate set), allowing for a small change in their shape. All keep that one lattice. Each method's own would change its values. There is no dispersion term, spin–orbit coupling, temperature or zero-point expansion of the lattice.", "lab_check": "For modes of heavier atoms, r²SCAN passed a check against 45 measured lines in semiconductors, with none in an oxide. It found no mode for one. Its harmonic values of the rest were 2.0% off on average and 9% at worst, and its changes between defects in one host were 8% off, with the right sign in 269 of the 270 that were over 3%. HSE06 was about 2% off, and PBEsol and RPBE 3 to 4% too low. Over both H and heavier atoms, 45 isotope shifts were 4.6% off. Most of the measured lines were read in abstracts, reviews and tables, and no mode in a gap of the host's bands was among them.", "known_error": "In 95 defects in oxides, nitrides and other crystals with wide gaps, a cell of about twice this size changed local modes by 0.5% on average and 2.6% at most, but for one that relaxed otherwise. A 2×2×2 k-mesh changed those of about 120 defects by 0.2% on average and 3% at most. Harder PAW files at 950 eV changed 115 defects' modes by 0.5% on average and 7% at most. Moving every atom changed three defects' by at most 0.2%. A mode near a band's edge can count as local in one cell and not in another, and one can be missed if it's weakly localised, above all in a gap, or if it lies mostly on a displaced neighbour. Under 1,000 cm⁻¹ HSE06's values, which come from its forces, are now and then rough. ", "definitions": "A local mode here lies outside the perfect crystal's phonon bands (over 1% above their top, or in a gap and 2.5% clear of them), and has at least 30% of its kinetic energy on the light atoms and their neighbours. The defect's other atoms may have modes of their own, which are given apart, and only where they were calculated and lie over 2% above the bands. The point group is that of the atoms within about 3 Å of the defect, to 0.05 Å. Modes that it makes degenerate are given as one, at their mean, since the cell's shape and its k-points can split them, and can lower the point group too. Wavenumbers are harmonic unless they're called anharmonic, and are for each element's commonest isotope. Whether a mode shows in infrared absorption or Raman scattering isn't calculated. A light atom's force constants and own wavenumbers are with every other atom held, along its three principal axes, and aren't lines of a spectrum. Its quartiles are those of the wavenumbers among which its kinetic energy along that axis is shared once all atoms move. Inside the host's bands these are rough, since they rest mostly on the perfect crystal's force constants, and are no sharp lines. A small v is a vacancy.", "notes": ["In the search this charge was not stable in r²SCAN, so it may not occur in equilibrium."], "structure_in_r²SCAN": {"shape": "One O lies between the sites, with 1 C at 1.43 Å and 3 Si at 1.86 to 2.02 Å. One C lies 0.96 Å from a 4-fold site of C, with 1 O at 1.43 Å, 1 C at 1.47 Å and 2 Si at 1.74 to 1.87 Å. Those two atoms are 1.43 Å apart. Of the host's other atoms, these have drawn apart: Si–C from 1.88 to 2.85 Å.", "point_group": "C1", "atoms_Å": {"C#1": "0.000 0.000 0.000", "O#2": "-0.129 -0.690 -1.247", "C#3": "-0.606 1.294 -0.343", "Si#4": "1.615 -0.221 0.599", "Si#5": "1.271 -1.666 -1.990", "Si#6": "-0.288 0.939 -2.145", "Si#7": "-1.803 0.009 0.489", "Si#8": "-1.711 -1.692 -2.006", "C#9": "-1.872 -1.830 -0.124", "C#10": "-0.210 -2.655 -2.709"}, "largest_force_left_eV/Å": 0.009}, "electrons_in_r²SCAN": {"net_spin_μB": 0, "least_gap_within_one_spin_at_the_k_point_eV": 1.41, "energies_of_other_net_spins_above_it_unrelaxed_eV": {"2 μB": 1.47}}, "top_of_the_host's_phonon_bands_in_r²SCAN": "956 cm⁻¹, from the force constants of a perfect cell of 160 sites. Those lack the long-range field of the longest longitudinal optical waves, which may lie higher, or in a gap. Without that field a gap among the optical bands can also close, and a mode in it then isn't listed.", "local_modes": [{"r²SCAN_wavenumber_cm⁻¹": 1339, "degeneracy": 1, "lies": "40% above the host's phonon bands", "shares_of_its_kinetic_energy": {"C#1": 0.51, "C#3": 0.42, "Si#4": 0.03}, "moves_for_a_longest_of_1": {"C#1": "0.78 -0.54 0.32", "O#2": "-0.02 -0.06 -0.07", "C#3": "-0.17 0.89 0.00", "Si#4": "-0.15 0.00 -0.05", "Si#7": "-0.07 -0.03 0.03"}, "changes_of_bonds_with_those_moves": {"C#1–O#2": 0.18, "C#1–C#3": 1.73, "C#1–Si#4": -1.05, "C#1–Si#7": 0.75}, "direction_of_C#1's_move": "72° from the c axis", "isotopes_in_r²SCAN": [{"change": "¹³C in place of ¹²C at C#1", "wavenumber_cm⁻¹": 1313, "shift_cm⁻¹": -25.8}, {"change": "¹³C in place of ¹²C at C#3", "wavenumber_cm⁻¹": 1318, "shift_cm⁻¹": -20.8}], "by_method_cm⁻¹": {"r²SCAN": 1339, "HSE06": 1354, "PBEsol": 1317, "RPBE": 1316}, "methods'_range_as_%_of_their_mean": 2.9}, {"r²SCAN_wavenumber_cm⁻¹": 1106, "degeneracy": 1, "lies": "16% above the host's phonon bands", "shares_of_its_kinetic_energy": {"C#1": 0.38, "C#3": 0.38, "O#2": 0.06, "Si#4": 0.06}, "moves_for_a_longest_of_1": {"C#1": "-0.73 -0.24 -0.64", "O#2": "0.13 -0.02 0.33", "C#3": "0.02 0.80 0.59", "Si#4": "0.25 -0.03 0.07", "Si#6": "0.02 -0.06 -0.06", "Si#7": "0.05 -0.02 -0.06", "C#9": "0.13 0.11 0.00", "C#10": "0.00 -0.09 -0.06"}, "changes_of_bonds_with_those_moves": {"C#1–O#2": -1.03, "C#1–C#3": 0.33, "C#1–Si#4": 1.13, "C#1–Si#7": -0.6, "O#2–Si#6": 0.16, "O#2–Si#8": 0.2}, "direction_of_C#1's_move": "50° from the c axis", "isotopes_in_r²SCAN": [{"change": "¹³C in place of ¹²C at C#1", "wavenumber_cm⁻¹": 1090, "shift_cm⁻¹": -16.9}, {"change": "¹⁸O in place of ¹⁶O at O#2", "wavenumber_cm⁻¹": 1103, "shift_cm⁻¹": -3.4}, {"change": "¹³C in place of ¹²C at C#3", "wavenumber_cm⁻¹": 1090, "shift_cm⁻¹": -16.4}], "by_method_cm⁻¹": {"r²SCAN": 1106, "HSE06": 1130, "PBEsol": 1091, "RPBE": 1082}, "methods'_range_as_%_of_their_mean": 4.4}, {"r²SCAN_wavenumber_cm⁻¹": 1006, "degeneracy": 1, "lies": "5% above the host's phonon bands, but so near them that the longest longitudinal optical waves, which the cell lacks, may reach it", "motion": "It mainly stretches C#1–O#2.", "shares_of_its_kinetic_energy": {"O#2": 0.35, "C#1": 0.27, "C#3": 0.11, "C#10": 0.06, "C#9": 0.04}, "moves_for_a_longest_of_1": {"C#1": "-0.34 0.63 0.70", "O#2": "0.08 -0.56 -0.80", "C#3": "0.12 0.30 0.54", "Si#4": "0.06 0.03 0.07", "Si#6": "-0.01 0.05 -0.09", "Si#7": "0.06 0.01 -0.01", "Si#8": "-0.06 -0.02 0.01", "C#9": "0.30 0.16 -0.18", "C#10": "0.02 0.40 0.26"}, "changes_of_bonds_with_those_moves": {"C#1–O#2": 1.84, "C#1–C#3": -0.44, "C#1–Si#4": 0.24, "C#1–Si#7": -0.57, "O#2–Si#5": -0.65, "O#2–Si#6": 0.2, "O#2–Si#8": -0.46}, "direction_of_O#2's_move": "35° from the c axis", "isotopes_in_r²SCAN": [{"change": "¹³C in place of ¹²C at C#1", "wavenumber_cm⁻¹": 996, "shift_cm⁻¹": -10.3}, {"change": "¹⁸O in place of ¹⁶O at O#2", "wavenumber_cm⁻¹": 987, "shift_cm⁻¹": -18.5}], "by_method_cm⁻¹": {"r²SCAN": 1006, "HSE06": 1038, "PBEsol": 1005, "RPBE": 994}, "methods'_range_as_%_of_their_mean": 4.3}, {"r²SCAN_wavenumber_cm⁻¹": 661, "degeneracy": 1, "lies": "in the gap between the host's phonon bands, from 627 to 740 cm⁻¹", "shares_of_its_kinetic_energy": {"C#3": 0.18, "Si#6": 0.16, "Si#7": 0.11, "C#9": 0.1, "C#1": 0.08, "O#2": 0.04, "Si#4": 0.03}, "moves_for_a_longest_of_1": {"C#1": "0.16 0.48 -0.44", "O#2": "-0.07 -0.01 -0.38", "C#3": "0.62 0.37 -0.69", "Si#4": "0.26 -0.03 0.09", "Si#5": "-0.07 0.00 -0.03", "Si#6": "-0.04 -0.06 0.60", "Si#7": "-0.49 -0.09 0.09", "Si#8": "0.07 -0.08 -0.06", "C#9": "-0.17 0.65 0.31", "C#10": "0.03 -0.11 0.02"}, "changes_of_bonds_with_those_moves": {"C#1–O#2": 0.21, "C#1–C#3": -0.22, "C#1–Si#4": 0.34, "C#1–Si#7": 0.76, "O#2–Si#5": -0.15, "O#2–Si#6": -0.52, "O#2–Si#8": -0.2}, "isotopes_in_r²SCAN": [{"change": "¹³C in place of ¹²C at C#1", "wavenumber_cm⁻¹": 659, "shift_cm⁻¹": -2.1}, {"change": "¹⁸O in place of ¹⁶O at O#2", "wavenumber_cm⁻¹": 660, "shift_cm⁻¹": -1.3}]}], "modes_above_the_bands_on_the_defect's_other_atoms": [{"r²SCAN_wavenumber_cm⁻¹": 1051, "atom_with_the_largest_share": "C (79%), 2.4 Å from the nearest light atom, with Si at 1.78 Å, Si at 1.87 Å, Si at 1.91 Å and Si at 1.92 Å"}], "light_atoms_in_r²SCAN": [{"atom": "C#1", "neighbours_Å": {"O#2": 1.431, "C#3": 1.47, "Si#4": 1.736, "Si#7": 1.868}, "principal_axes": [{"axis": "-0.84 0.38 -0.38", "force_constant_eV/Å²": 55.0, "own_wavenumber_cm⁻¹": 1117, "quartiles_cm⁻¹": [920, 1110, 1340]}, {"axis": "0.06 0.77 0.64", "force_constant_eV/Å²": 30.3, "own_wavenumber_cm⁻¹": 828, "quartiles_cm⁻¹": [500, 880, 1010]}, {"axis": "0.53 0.52 -0.67", "force_constant_eV/Å²": 19.7, "own_wavenumber_cm⁻¹": 669, "quartiles_cm⁻¹": [520, 660, 800]}]}, {"atom": "O#2", "neighbours_Å": {"C#1": 1.431, "Si#5": 1.862, "Si#6": 1.867, "Si#8": 2.021}, "principal_axes": [{"axis": "-0.11 0.39 0.91", "force_constant_eV/Å²": 35.8, "own_wavenumber_cm⁻¹": 780, "quartiles_cm⁻¹": [550, 730, 1010]}, {"axis": "0.89 -0.37 0.26", "force_constant_eV/Å²": 22.2, "own_wavenumber_cm⁻¹": 614, "quartiles_cm⁻¹": [560, 600, 600]}, {"axis": "0.44 0.84 -0.31", "force_constant_eV/Å²": 18.8, "own_wavenumber_cm⁻¹": 566, "quartiles_cm⁻¹": [410, 520, 590]}]}], "bonds_by_method_Å": {"C#1–O#2": {"r²SCAN": 1.431, "HSE06": 1.416, "PBEsol": 1.416, "RPBE": 1.432}}, "host_crystal": {"primitive_cell_Å": ["3.0779 0.0000 0.0000", "-1.5390 2.6655 0.0000", "0.0000 0.0000 10.0772"], "supercell_matrices": {"96 sites": [[4, 2, 0], [-2, 2, 0], [1, 2, 1]]}}, "run_times": ["r²SCAN relaxation, force constants and local modes, in VASP, in the small cell (98 atoms): 3,071 s on 16 vCPUs (AMD EPYC).", "HSE06 relaxation and displacements, in VASP, in the small cell (98 atoms): 1,585 s on 32 vCPUs (AMD EPYC).", "PBEsol relaxation and displacements, in VASP, in the small cell (98 atoms): 289 s on 16 vCPUs (AMD EPYC).", "RPBE relaxation and displacements, in VASP, in the small cell (98 atoms): 436 s on 16 vCPUs (AMD EPYC).", "r²SCAN single point at another spin, in VASP, in the small cell (98 atoms): 236 s on 16 vCPUs (AMD EPYC)."]}